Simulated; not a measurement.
{"series": "Ordered monolayers: R–PO(OH)₂ → RPO₃* + H₂; bare Cu(111); 5.21 molecules per nm²", "what_changes": "the tail", "about": "These values are gathered from the members' own records, and the series may have further members that aren't given here. A pair of members is compared in the methods that have both. The methods disagree on it if two put it in opposite orders, each by more than any stated margin, and it's otherwise too close to tell if one is within that margin. Signs are counted likewise. A percentage is null where the mean size is within the margin. Agreement between methods doesn't show that they're right.", "quantities": [{"quantity": "the energy of the equation, per molecule, in eV", "methods_and_checks": ["Plane-wave PAW DFT in VASP 6.6.1, at 0 K with no vibrations. rev-vdW-DF2 relaxed the structures, and r²SCAN+rVV10, optB88-vdW and BEEF-vdW are single points on those. These calculations missed our marks against measured monolayers, as their changes of work function are off by 69 to 87%, mostly too negative, and their energies are unchecked. A second, harder search of 55 random layers found a packing over 0.1 eV lower for 3 of them, by up to 0.3 eV (16%). It moved their changes of work function, which depend strongly on the packing, by about 0.14 eV (12%) on average, and by up to 1.6 eV."], "members": [{"member": "R = butyl", "note": "This layer is overcrowded: in rev-vdW-DF2 that of 4.55 per nm², at -0.87 eV a molecule, is lower even per area. The molecules have pulled 1 Cu a cell out of the face, so they may go on to etch it.", "rev-vdW-DF2": -0.68, "r²SCAN+rVV10": -1.04, "optB88-vdW": -1.04, "BEEF-vdW": -0.09}, {"member": "R = phenyl", "note": "This layer is overcrowded: in rev-vdW-DF2 that of 4.55 per nm², at -1.06 eV a molecule, is lower even per area. The molecules have pulled 1 Cu a cell out of the face, so they may go on to etch it. A run with spin in rev-vdW-DF2, on the relaxations' k-points, kept 0.4 μB a cell, which the values leave out.", "rev-vdW-DF2": -0.17, "r²SCAN+rVV10": -0.51, "optB88-vdW": -0.53}, {"member": "R = octyl", "note": "This layer is overcrowded: in rev-vdW-DF2 that of 4.55 per nm², at -1.20 eV a molecule, is lower even per area. The molecules have pulled 1 Cu a cell out of the face, so they may go on to etch it.", "rev-vdW-DF2": -1.01, "r²SCAN+rVV10": -1.39, "optB88-vdW": -1.51, "BEEF-vdW": -0.35}, {"member": "R = dodecyl", "note": "This layer is overcrowded: in rev-vdW-DF2 that of 4.55 per nm², at -1.55 eV a molecule, is lower even per area. The molecules have pulled 1 Cu a cell out of the face, so they may go on to etch it.", "rev-vdW-DF2": -1.35, "r²SCAN+rVV10": -1.73, "optB88-vdW": -1.99, "BEEF-vdW": -0.61}, {"member": "R = octadecyl", "note": "This layer is overcrowded: in rev-vdW-DF2 that of 4.55 per nm², at -2.07 eV a molecule, is lower even per area. The molecules have pulled 1 Cu a cell out of the face, so they may go on to etch it.", "rev-vdW-DF2": -1.8, "r²SCAN+rVV10": -2.17, "optB88-vdW": -2.65, "BEEF-vdW": -0.96}]}, {"quantity": "the change of work function, in eV"}]}